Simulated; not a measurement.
{"formula": "Cm4VO4Se4", "space_group": "C2/m", "property": "effective masses", "method": {"name": "r²SCAN without spin–orbit coupling or phonons, as the bare bands' conductivity masses, averaged over each edge's carriers at 300 K", "program": "The DFT code and BoltzTraP2 26.3.1", "known_error": "We have no test on magnets or on bands as narrow as its electrons', whose masses depend strongly on the functional, and whose real carriers often hop as small polarons."}, "notes": ["A carrier's mass is the harmonic mean over directions.", "The distance to the next band is the least at one k-point, among the states within 0.1 eV of the edge.", "The moments are held in their order, which a real crystal may have lost at 300 K. Another order, even of nearly the same energy, can halve or double a heavy mass.", "Values are capped at 50 mₑ. A heavier mass is only rough, and the interpolation's noise can make it far too light.", "In reality an actinide's 5f bands are much changed by spin–orbit coupling and by correlation, which are left out, so the figures for any edge that is made of them are only a rough guide.", "The remaining notes are on the crystal's structure and ground state.", "Nearly all the compounds of Cm from which the hull is built are copies of like elements' compounds, so a missing competing phase is likelier than usual.", "With spin–orbit coupling a gap in r²SCAN is usually too narrow, so it needn't be nearer the real one than the gap without.", "r²SCAN can choose the wrong magnetic order, or give one to a crystal that really has none."], "caution": "Some of these results are doubtful; see the notes after them.", "structure": {"cell": {"a": 16.139, "b": 3.817, "c": 9.655, "beta": 118.33}, "sites": [["Cm", "4i", 0.2232, 0, 0.3193], ["Cm", "4i", 0.4764, 0, 0.6701], ["V", "2a", 0, 0, 0], ["O", "4i", 0.0498, 0, 0.2146], ["O", "4i", 0.3179, 0, 0.591], ["Se", "4i", 0.1161, 0, 0.6318], ["Se", "4i", 0.3833, 0, 0.9836]], "relaxed_in": "r²SCAN", "starting_structure": "a guess, made by putting other elements into another crystal's structure, with its cell estimated from like compounds, by learned potentials and a fit to DFT's volumes"}, "values": {"electron_mass_mₑ": 16, "electron_masses_by_direction_mₑ": {"along b": 9.1, "along c": 13, "normal to the bc plane": "over 50"}, "electron_density_of_states_mass_mₑ": 9.8, "effective_density_of_conduction_states_at_300_K_per_cm3": 7.7e+20, "distance_to_the_next_conduction_band_of_its_spin_eV": 0.0, "hole_mass_mₑ": 2.0, "hole_masses_by_direction_mₑ": {"at 6° from the normal to the bc plane": 1.3, "along b": 1.6, "at 6° from c": 15}, "hole_density_of_states_mass_mₑ": 5.6, "effective_density_of_valence_states_at_300_K_per_cm3": 3.4e+20, "distance_to_the_next_valence_band_of_its_spin_eV": 0.0}, "ground_state": {"method": "r²SCAN", "program": "dft", "energy_above_hull_meV_per_atom": 0, "magnetic_order": "antiferromagnetic"}, "notes_on_the_results": {"notes": ["Electrons: 9.14 mₑ along b, 12.8 along c and 220 normal to the bc plane, with a harmonic mean of 15.6. Their density-of-states mass, with all bands and valleys, is 9.81 mₑ. At the edge's own wavevector, the next band of its spin lies 0.07 eV higher. Among the states within 0.1 eV of the edge, that vertical distance falls to zero.", "The gap of these bands, 0.91 eV, is well under HSE06's, 1.84, so their edges may be other states than the real ones, or have other shapes.", "The magnetic cell is twice as large as the crystal's primitive cell. That folds the bands, so the next band can be the same one, brought from another wavevector.", "A check of the slopes at some points suggests that the interpolation makes the holes about 8% too heavy.", "The remaining notes are on the crystal's structure and ground state.", "The ground state's band edges weren't searched for again with spin–orbit coupling, so its gap with that may be too wide.", "Without a U, the gap in r²SCAN of a compound with moments on an open d shell can be several times too narrow."]}, "run_times": {"this_property": ["r²SCAN single point with band energies, 9 runs (26 atoms, 80 k-points, spin-polarised): from 2.4 min (bands at 35 k-points) to 18 min (bands at 211 k-points) on 16 vCPUs (Intel Xeon), summing to 64 min.", "BoltzTraP2, band interpolation and Boltzmann transport (26 atoms, 20 bands, 732 irreducible k-points): 24 s on 4 vCPUs (AMD EPYC).", "Together these used 17 vCPU-hours."]}}